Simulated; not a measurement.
{"property": "cleavage with guests", "host": "Ru", "host_structure": "hcp", "plane": "(0 0 0 1)", "guest": "Ga on Ru sites", "coverage": "3.95 per nm², which is 1 in 4 of the plane's own cells", "series": ["The cleavage of hcp Ru on (0 0 0 1), with guests on Ru sites, 1 in 4 cells", "The cleavage of hcp Ru on (0 0 0 1), with Ga on Ru sites"], "definition": "The guests lie in an ordered sheet at the cut. The work of separation is the energy to part the crystal at a cut, per unit area, and so is the sum of the two new faces' energies. The rigid one moves the two sides apart with no atom relaxed, and the traction is its slope with the opening. The relaxed work's change for each guest is the guest's energy on the new face less that in the crystal, which is the segregation energy in Rice and Wang's theory of embrittlement. A negative one weakens the crystal. The number of guests is fixed, as in a fast fracture, and every cell is neutral. The relaxed work takes them from their lowest form in the crystal to their lowest on a face, and the rigid one parts the crystal as it has relaxed around them. The rigid values are those of one cut. The cut one layer further along, or one that leaves the guests on the other half, can be weaker. Other defects of the same atoms in the crystal, such as an interstitial guest beside a vacancy, weren't searched, and may be lower. The z axis is the plane's normal, so a slab's upper face is (0 0 0 1).", "method": "r²SCAN in VASP 6.6.1 (a patched build), on 32 sites that are 17.0 Å thick, in a cell of 5.41 × 5.41 Å at 60°, with about 12.5 Å of vacuum once they're apart. The learned potential PET-MAD ranked the plane's cuts, of which r²SCAN's lowest was taken, and searched the clean faces for a reconstruction in this cell. It then relaxed the guest from the faces' outermost Ru sites, and from each sort of Ru site in the crystal, in 22 relaxations. r²SCAN relaxed the lowest forms, and every value and structure here is DFT's. In the crystal the plane's lattice and the cell's lean were held, and its height relaxed on the coarser mesh, so the traction at no opening isn't quite zero. The guest was given no moment of its own in its relaxations. In the guest's relaxations, the host's own atoms were given moments only on a face whose clean form has some. Proposed forms in which a layer peels off, or a whole dense plane of a clean face slides onto other sites, were left out, since in a metastable crystal they begin another phase. The slab's middle, with 8 of its atoms, was held as in the crystal. The rest was relaxed on 25 k-points, and the energy is on 75 k-points, with Methfessel–Paxton smearing of 0.16 eV and, where its faces differ, a dipole correction. A relaxation had that only if the slab has a gap and its two vacuum levels differ by over 1 eV. The closed cell has the same points in the plane, and its cut was opened by lengthening its third vector, with fewer points along that as it opens, which can move the curve's tail by up to 3% of the work. All values are from plane waves to 600 eV and the PAW datasets Ru_sv_GW and Ga_h. Stresses were corrected for the basis's Pulay stress. Moments, parallel on each face, were tried on any d elements among the atoms that lose bonds. A magnetic state is given if it's over 4 meV lower, so where moments are just setting in, a traction can be too high by a few per cent of the peak. PBEsol, RPBE and r²SCAN+rVV10 repeated the key energies, and the traction at r²SCAN's peak, as single points on its structures, strained to their own lattices, but for r²SCAN+rVV10, which is on r²SCAN's. The other functionals had the starting moments of r²SCAN's magnetic states, and tried no others. Bader's charges are from critic2. Neighbours are listed out to 3.22 Å, or to 1.22 times the nearest one's distance if that is more, and gaps are those on the k-mesh. There is no spin–orbit coupling, zero-point motion or temperature.", "known_errors": "On the cases calculated so far, the main method missed its check against published measurements, most of them taken from abstracts or at second hand: against solutes' measured enthalpies of segregation to elements' surfaces, the sign was right in 63 of 69. The size was off by 85% (0.33 eV) at the median of 30, and typically 1.7 times the measured one, and the order was right in 87% of the pairs whose measurements differ by over 30%. In a few tests, a finer k-mesh, a thicker slab or single points in a second code, our DFT code, moved a guest's change in the relaxed work by about 0.01 eV, or under 1% of its cell's work. A harder search of 9 random cases moved none by over 0.01 eV. Those forms are included, but a face, or a guest on a site, may have a lower one too. The changes in the rigid work and the traction depend far more on the guest's form, and on how it lies to the cut: with N in AlN, two equally low forms give the first as 0.0 and −1.0 eV. ", "doubts": ["Some of these results are doubtful; see the notes after them."], "change_in_the_relaxed_work_eV_per_guest": {"r2SCAN": -1.34, "PBEsol": -1.4, "RPBE": -1.28, "r2SCAN+rVV10": -1.37}, "agreement_on_that_change": "The methods agree on the sign. They span 0.12 eV, or 9% of their mean size.", "change_in_the_relaxed_work_percent": {"r2SCAN": -14.8, "PBEsol": -14.6, "RPBE": -16.3, "r2SCAN+rVV10": -13.3}, "change_in_the_rigid_work_eV_per_guest": {"r2SCAN": -1.43, "PBEsol": -1.4, "RPBE": -1.27, "r2SCAN+rVV10": -1.49}, "change_in_the_peak_traction_percent": {"r2SCAN": -13.9, "PBEsol": -12.7, "RPBE": -13.6, "r2SCAN+rVV10": -13.4}, "agreement_on_the_traction's_change": "The methods agree on the sign. They span 1.2 percentage points, or 9% of their mean size.", "relaxed_work_of_separation_J_per_m2": {"with_guests": {"r2SCAN": 4.89, "PBEsol": 5.23, "RPBE": 4.07, "r2SCAN+rVV10": 5.66}, "clean": {"r2SCAN": 5.74, "PBEsol": 6.12, "RPBE": 4.87, "r2SCAN+rVV10": 6.53}}, "peak_traction_GPa": {"with_guests": {"r2SCAN": 34.1, "PBEsol": 36.8, "RPBE": 30.2, "r2SCAN+rVV10": 36.4}, "clean": {"r2SCAN": 39.6, "PBEsol": 42.1, "RPBE": 34.9, "r2SCAN+rVV10": 42.0}}, "cut": {"bonds_broken_in_the_cell": "12 Ru–Ru of 2.64 Å", "outermost_atoms": "4 Ru on both faces", "gap_between_its_atomic_planes_ang": 2.13}, "perfect_crystal_r2SCAN": {"space_group": "P6_3/mmc (194)", "conventional_cell_to_which_the_indices_refer": {"a_ang": 2.704, "c_ang": 4.26, "gamma": 120.0}, "atoms": [{"element": "Ru", "neighbours_ang": "6 Ru at 2.641, 6 Ru at 2.704", "bader_charge_e": 0.0}]}, "guest_in_the_crystal_r2SCAN": {"distance_from_the_cut's_middle_ang": 1.08, "neighbours_ang": "6 Ru at 2.675, 6 Ru at 2.704", "bader_charge_e": 0.49, "expansion_along_the_normal_on_the_coarser_mesh_ang": -0.02, "that_on_the_finer_mesh_estimated_from_its_remaining_stress_ang": 0.04, "starts_on_the_coarser_mesh": [{"start": "one of the search's", "ended": "as the one given"}], "structure": {"cell_ang": [[5.408, 0.0, 0.0], [2.704, 4.684, 0.0], [0.0, 0.0, 17.026]], "atoms_ang": ["Ru -1.352 -0.786 1.104", "Ru -1.352 0.781 3.190", "Ru -1.352 -0.778 5.328", "Ru -1.352 0.781 7.449", "Ru -1.352 -0.778 9.570", "Ru -1.352 0.781 11.708", "Ru -1.352 -0.786 13.794", "Ru 0.005 1.564 1.104", "Ru -0.009 3.127 3.208", "Ru -0.002 1.560 5.328", "Ru -0.002 3.124 7.449", "Ru -0.002 1.560 9.570", "Ru -0.009 3.127 11.690", "Ru 0.005 1.564 13.794", "Ru -0.018 3.133 15.962", "Ru 1.352 -0.781 1.050", "Ru 1.352 0.771 3.208", "Ru 1.352 -0.781 5.315", "Ru 1.352 0.779 7.449", "Ru 1.352 -0.781 9.583", "Ru 1.352 0.771 11.690", "Ru 1.352 -0.781 13.848", "Ru 1.352 0.760 15.962", "Ru 2.700 1.564 1.104", "Ru 2.713 3.127 3.208", "Ru 2.706 1.560 5.328", "Ru 2.706 3.124 7.449", "Ru 2.706 1.560 9.570", "Ru 2.713 3.127 11.690", "Ru 2.700 1.564 13.794", "Ru 2.722 3.133 15.962", "Ga -1.352 0.781 15.962"]}}, "guest_on_a_face_r2SCAN": {"face": "upper", "height_over_the_host's_outermost_atom_ang": 0.25, "neighbours_ang": "6 Ru at 2.716, 3 Ru at 2.791", "bader_charge_e": 0.28, "work_function_eV": {"upper_face": 4.83, "lower_face": 5.0}, "starts_on_the_coarser_mesh": [{"start": "one of the search's", "ended": "as the one given"}], "structure": {"cell_ang": [[5.408, 0.0, 0.0], [2.704, 4.684, 0.0], [0.0, 0.0, 27.4]], "atoms_ang": ["Ru -1.352 -0.784 6.330", "Ru -1.352 0.781 8.383", "Ru -1.352 -0.783 10.512", "Ru -1.352 0.781 12.641", "Ru -1.352 -0.781 14.771", "Ru -1.352 0.781 16.899", "Ru -1.352 -0.762 19.003", "Ru 0.004 1.563 6.330", "Ru -0.001 3.123 8.371", "Ru 0.002 1.562 10.512", "Ru 0.000 3.122 12.641", "Ru 0.000 1.561 14.771", "Ru -0.005 3.125 16.890", "Ru -0.016 1.552 19.003", "Ru 0.004 3.120 21.080", "Ru 1.352 -0.781 6.336", "Ru 1.352 0.779 8.371", "Ru 1.352 -0.781 10.518", "Ru 1.352 0.781 12.641", "Ru 1.352 -0.781 14.771", "Ru 1.352 0.775 16.890", "Ru 1.352 -0.781 19.041", "Ru 1.352 0.785 21.080", "Ru 2.701 1.563 6.330", "Ru 2.706 3.123 8.371", "Ru 2.703 1.562 10.512", "Ru 2.705 3.122 12.641", "Ru 2.705 1.561 14.771", "Ru 2.710 3.125 16.890", "Ru 2.720 1.552 19.003", "Ru 2.700 3.120 21.080", "Ga -1.352 0.781 21.329"]}}, "clean_slab_r2SCAN": {"work_function_eV": 4.99, "largest_move_from_the_crystal's_sites_ang": 0.09}, "rigid_opening_with_guests_r2SCAN": {"columns": ["opening_ang", "energy_J_per_m2", "traction_GPa", "largest_moment_muB"], "rows": ["0 | 0.0 | -0.55 | –", "0.25 | 0.431 | 29.1 | –", "0.45 | 1.059 | 33.7 | 0.48", "0.54 | 1.364 | 34.1 | 0.51", "0.65 | 1.735 | 33.5 | 0.54", "0.9 | 2.521 | 29.2 | 0.57", "1.4 | 3.689 | 17.9 | 0.63", "2.2 | 4.586 | 6.44 | 0.69", "apart | 5.013 | – | 0.65"]}, "rigid_opening_clean_r2SCAN": {"columns": ["opening_ang", "energy_J_per_m2", "traction_GPa"], "rows": ["0 | 0.0 | 0.15", "0.25 | 0.514 | 33.9", "0.45 | 1.261 | 39.5", "0.5 | 1.456 | 39.6", "0.65 | 2.04 | 38.6", "0.9 | 2.95 | 34.0", "1.4 | 4.334 | 21.6", "2.2 | 5.421 | 7.57", "apart | 5.916 | –"]}, "notes_on_the_results": {"doubts": ["From either of two starts, a single point for PBEsol's value kept under half the moments of the state that it repeats, so it may be another magnetic state's.", "From either of two starts, a single point for RPBE's value kept under half the moments of the state that it repeats, so it may be another magnetic state's.", "r²SCAN gave the host's atoms at the faces moments of up to 0.65 μB, though the crystal isn't a magnet. It tends to overstate metals' magnetism."]}, "run_times": ["r²SCAN relaxation of the crystal, in VASP (2 atoms): 491 s on 16 vCPUs (AMD EPYC).", "a search of cuts and their faces on the learned potential PET-MAD (8 atoms): 147 s on 16 vCPUs (AMD EPYC).", "r²SCAN relaxation of a slab, in VASP (8 atoms): 353 s on 16 vCPUs (AMD EPYC).", "r²SCAN trial of moments, in VASP (8 atoms): 485 s on 16 vCPUs (AMD EPYC).", "r²SCAN relaxation of a slab, from a shake, in VASP (8 atoms): 817 s on 16 vCPUs (AMD EPYC).", "a search of faces in a wider cell on the learned potential PET-MAD (32 atoms): 318 s on 16 vCPUs (AMD EPYC).", "r²SCAN relaxation of a slab, in VASP, 2 runs (32 atoms): 569 to 2,569 s each on 32 vCPUs (AMD EPYC).", "r²SCAN trial of moments, in VASP (32 atoms): 3,075 s on 32 vCPUs (AMD EPYC).", "r²SCAN relaxation of a slab, from a shake, in VASP (32 atoms): 7,187 s on 32 vCPUs (AMD EPYC).", "a search of a guest's sites on the learned potential PET-MAD (32 atoms): 120 s on 16 vCPUs (AMD EPYC).", "r²SCAN single point of the closed cell, in VASP, 3 runs (32 atoms): 388 to 1,015 s each on 32 vCPUs (AMD EPYC, Intel Xeon).", "r²SCAN single point of a slab, in VASP, 4 runs (32 atoms): 1,122 to 2,507 s each on 32 vCPUs (AMD EPYC).", "r²SCAN single point of a partly opened cut, in VASP, 14 runs (32 atoms): 675 to 7,029 s each on 32 vCPUs (AMD EPYC, Intel Xeon).", "PBEsol relaxation of the crystal, in VASP (2 atoms): 73 s on 16 vCPUs (AMD EPYC).", "PBEsol single point of the closed cell, in VASP, 2 runs (32 atoms): 603 to 796 s each on 32 vCPUs (AMD EPYC).", "PBEsol single point of a slab, in VASP, 5 runs (32 atoms): 513 to 2,663 s each on 32 vCPUs (AMD EPYC, Intel Xeon).", "PBEsol single point of a partly opened cut, in VASP, 3 runs (32 atoms): 635 to 4,582 s each on 32 vCPUs (AMD EPYC, Intel Xeon).", "RPBE relaxation of the crystal, in VASP (2 atoms): 80 s on 16 vCPUs (AMD EPYC).", "RPBE single point of the closed cell, in VASP, 2 runs (32 atoms): 591 to 746 s each on 32 vCPUs (AMD EPYC).", "RPBE single point of a slab, in VASP, 5 runs (32 atoms): 513 to 3,074 s each on 32 vCPUs (AMD EPYC).", "RPBE single point of a partly opened cut, in VASP, 3 runs (32 atoms): 788 to 3,064 s each on 32 vCPUs (AMD EPYC).", "r²SCAN+rVV10 single point of the closed cell, in VASP, 2 runs (32 atoms): 766 to 951 s each on 32 vCPUs (AMD EPYC, Intel Xeon).", "r²SCAN+rVV10 single point of a slab, in VASP, 4 runs (32 atoms): 769 to 3,222 s each on 32 vCPUs (AMD EPYC, Intel Xeon).", "r²SCAN+rVV10 single point of a partly opened cut, in VASP, 2 runs (32 atoms): 1,291 to 2,138 s each on 32 vCPUs (AMD EPYC, Intel Xeon).", "r²SCAN relaxation of the crystal with its guest, in VASP (32 atoms): 1,578 s on 32 vCPUs (AMD EPYC)."]}